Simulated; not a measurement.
{"reaction": "Al(N(CH3)2)3 + HCl → Al(N(CH3)2)2Cl + HN(CH3)2", "what": "Protolysis in the gas: the Cl of HCl takes the place of N(CH3)2 on Al, and that leaves with its H.", "about": "One reaction of two uncharged molecules in the gas. The first is a precursor for atomic layer or chemical vapour deposition, a fragment of one or the product of its earlier exchanges, and the other a co-reactant, etchant, by-product or radical that it may meet. Such reactions run where doses overlap, and are only analogues of those on a surface. The reaction was listed by rule, so the same pair may react faster in another way, and its molecules may never have been made. Each is taken as a monomer, though some, such as BH3 and many of Al's, dimerise. Formulas show which atoms are joined, and no multiple bonds.", "method": {"program": "PySCF 2.15.1, in Gaussian basis sets with density fitting. Elements beyond Kr have scalar-relativistic core potentials, and lighter ones no relativity.", "search": "The learned potential OrbMol-v2 searched each molecule's shapes, conformers and spins. It sought the path from random guesses with the bonds half made, and by drawing the free molecules together, and followed each saddle down on both sides. Isomers of one complex are taken to interconvert freely.", "structures": "The lowest few forms of each molecule and the lowest path's saddles were relaxed in ωB97X-D3(BJ), in def2-TZVP with def2-SVP on C and H. So were that path's intermediates, and the reactants' complex and the deepest one where the potential binds them by over 34 kJ/mol, in one whole spin. That functional also gave the harmonic vibrations (by finite differences), the dipoles, the Mayer bond orders and the Hirshfeld charges, whose free atoms are spherical, spin-restricted Hartree–Fock ones.", "energies": "Single points on those structures in def2-TZVPD, with no counterpoise correction. ωB97M-V is the main method, and each molecule has the spin that is lowest in it. Open shells are unrestricted, and so is a singlet saddle, pair's complex or molecule with a partly filled d shell, where ωB97X-D3(BJ) finds that lower. Those states were tested for stability only in that functional, from which the others start. The d⁰ molecules of Cr, Ru and Os were tested too, unless a doubt says otherwise, but are taken as open shells only where all four functionals prefer that by 8 kJ/mol or more, since exact exchange favours it. Other singlet molecules are restricted and untested. r²SCAN has no exact exchange, and usually puts barriers too low. Spin–orbit coupling is left out, but for the levels of free O, OH and halogen atoms, which are from separate first-order PBE0 runs in our DFT code.", "thermal_terms": "Ideal gases at 1 bar, of rigid rotors with unscaled harmonic vibrations, each in one conformer. The entropy of modes under about 100 cm⁻¹ is damped by Grimme's formula. All the methods share these terms.", "rates": "Transition-state theory from the free reactants over each saddle, with Eckart's tunnelling. That is in series with their meeting, as hard spheres 5 Å across, and with the products' parting, by detailed balance with such a meeting (or for a single product, with its falling apart at kT/h). They're forward rates, in the limit of high pressure, with any complex in a steady state. An error of 10 kJ/mol changes one eightfold at 300 °C. The shared entropies' error can be tenfold too, and isn't in the spread."}, "known_errors": ["Against measurements on small molecules, ωB97M-V missed three of our five marks. Its reaction enthalpies are off by 7 kJ/mol on average (8%) in 27 cases with no transition metal, which passed, and by 20 (24%) in 14 with one, which missed. Its 16 rates of abstraction are off threefold on average, which passed. Its 12 other rates are off twentyfold, and their changes between like cases by 106%, which missed. The worst are its only two of transition metals: Ti(NMe2)4 with NH3 is ten million times too slow, for no known reason, and Fe(CO)4 with H2, which changes spin, 20,000 times too fast. Its 20 activation energies are off by 7 kJ/mol (42%), which missed. In that order CCSD(T), which lacks that Ti case, is off by 6%, 16%, elevenfold, eightfold and 21%. Four more cases have no calculated rate. Nearly all the rates are of silanes and germanes, and none is of Mo, W, Ru, Rh or Ir, nor of an exchange between centres, a silylation, an addition to an oxo or a transfer of O.", "In 47 random cases with a rate, most of them small, a separate search from other random starts gave one over ten times higher in 1 (2%), by 300,000 times, and over ten times lower in 2.", "DFT refines only the potential's lowest saddle for a stage, unless that fails. "], "molecules": {"Al(N(CH3)2)3": {"spin": "singlet", "reacting_bonds": ["Al–N 1.78 Å, order 1.11"], "charges_e": ["Al +0.58"], "dipole_D": 0.0, "symmetry_number": 6}, "HCl": {"spin": "singlet", "reacting_bonds": ["H–Cl 1.28 Å, order 0.99"], "dipole_D": 1.26, "symmetry_number": 1}, "Al(N(CH3)2)2Cl": {"spin": "singlet", "reacting_bonds": ["Al–Cl 2.10 Å, order 1.13"], "charges_e": ["Al +0.57"], "dipole_D": 2.26, "symmetry_number": 2}, "HN(CH3)2": {"spin": "singlet", "reacting_bonds": ["H–N 1.01 Å, order 0.98"], "dipole_D": 1.07, "symmetry_number": 1}}, "reaction_enthalpy_at_298_K_kJ_mol": {"ωB97M-V": -80.7, "PW6B95-D3(BJ)": -82.1, "PBE0-D3(BJ)": -83.7, "r²SCAN-D4": -82.5, "range": "3.0 kJ/mol, 4% of their mean size", "signs": "agree"}, "of_which_zero_point_kJ_mol": 13.8, "reaction_entropy_at_298_K_J_mol_K": 39.9, "ωB97M-V_reaction_free_energy_at_1_bar_kJ_mol": {"100 °C": -95.8, "200 °C": -99.8, "300 °C": -103.8, "400 °C": -107.6}, "paths": [{"whole_spin": "singlet", "tries": 88, "path": "The lowest found. A lower one may exist.", "stages": [{"no_barrier": "On the potential the free reactants can fall together into the products' complex with no barrier. ωB97X-D3(BJ) single points at 21 places on that approach, from +3 to -240 kJ/mol over those molecules in their lowest spins, show none over 4 kJ/mol, though one between two of them wouldn't show, and that functional and basis tend to bind more than ωB97M-V does."}], "lowest_complexes_found": [{"what": "the products' complex", "enthalpy_over_the_free_reactants_at_298_K_kJ_mol": {"ωB97M-V": -208.4, "PW6B95-D3(BJ)": -205.9, "PBE0-D3(BJ)": -209.8, "r²SCAN-D4": -208.6, "range": "3.9 kJ/mol, 2% of their mean size", "signs": "agree"}, "entropy_at_298_K_J_mol_K": -134.9, "parting": ["Al–N 2.03 Å, order 0.56", "H–Cl 3.09 Å, order 0.00"], "forming": ["Al–Cl 2.16 Å, order 1.07", "H–N 1.02 Å, order 0.94"], "charge_on_the_first_reactants_atoms_e": 0.13}]}], "rates": {"no_saddle": "The methods enter only by the reaction's free energy, so their agreement says nothing of the rate's error.", "°C": [100, 200, 300, 400], "log10_rate_constant_cm3_per_molecule_and_s": {"hard spheres": [-9.4, -9.3, -9.3, -9.3]}, "ωB97M-V_log10_chance_per_collision": [0.0, 0.0, 0.0, 0.0], "ωB97M-V_limited_at_300_°C_by": "the reactants' meeting, so this is only a ceiling, and the need to line up can make the real rate far lower"}, "doubts": ["Some of these results are doubtful; see the notes after them."], "notes_on_the_results": {"doubts": ["At 100 °C and 1 bar a complex's free energy in ωB97M-V is 62 kJ/mol under both the free reactants' and the products'. So once collisions have cooled it the pair can be held there, and the products may come far more slowly than this rate, which counts only free reactants."]}, "run_times": ["search over shapes, conformers and spins, with the learned potential OrbMol-v2 (28 atoms): 123 s on 16 vCPUs (AMD EPYC).", "ωB97X-D3(BJ) relaxations and vibrations, and single points in four functionals, in PySCF (28 atoms): 1,302 s on 16 vCPUs (AMD EPYC).", "search over shapes, conformers and spins, with the learned potential OrbMol-v2, 3 runs (2 to 20 atoms): 10 to 57 s each on 4 vCPUs (AMD EPYC).", "ωB97X-D3(BJ) relaxations and vibrations, and single points in four functionals, in PySCF, 2 runs (2 to 10 atoms): 8 to 95 s each on 4 vCPUs (AMD EPYC).", "ωB97X-D3(BJ) relaxations and vibrations, and single points in four functionals, in PySCF (20 atoms): 1,005 s on 8 vCPUs (AMD EPYC).", "search for a reaction's path, with the learned potential OrbMol-v2 (30 atoms): 1,474 s on 16 vCPUs (AMD EPYC).", "ωB97X-D3(BJ) single points along a path, in PySCF (30 atoms): 421 s on 16 vCPUs (AMD EPYC).", "ωB97X-D3(BJ) relaxation of a complex, its vibrations, and single points in four functionals, in PySCF, 2 runs (30 atoms): 2,756 to 5,546 s each on 16 vCPUs (AMD EPYC)."]}